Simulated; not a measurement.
{"formula": "EuZnAsH", "space_group": "P3m1", "property": "magnetic ground state among collinear orders", "method": {"name": "r²SCAN", "program": "dft", "known_error": "On compounds whose moments are Eu's in our tests, it told rightly whether a magnet has a net moment or is an antiferromagnet in 40 of 65, gave a net moment to 25 of the 51 antiferromagnets, and gave moments to all 6 that have no magnetic order. Its competing phases and elements may have used any of our builds. Put on one zero, their energies agreed within 0.13 meV per atom in nine of ten, but about one magnetic run in fifty ended in another state."}, "notes": ["The moments are spins alone, and a site's is that within a sphere whose radius is about 0.4 of its atom's shortest bond.", "r²SCAN can make the volume of a compound of divalent Eu 5% too small.", "r²SCAN puts europium's filled 4f states too high, so the real gap may be much wider than r²SCAN's."], "caution": "Some of these results are doubtful; see the notes after them.", "structure": {"cell": {"a": 4.176, "c": 4.646}, "sites": [["Eu", "1a", 0, 0, 0], ["Zn", "1b", "1/3", "2/3", 0.4467], ["As", "1c", "2/3", "1/3", 0.5559], ["H", "1b", "1/3", "2/3", 0.0747]], "relaxed_in": "r²SCAN", "starting_structure": "a guess, made by putting other elements into another crystal's structure, and relaxing or resizing it with learned potentials"}, "values": {"magnetic_order": "ferromagnetic", "kind_of_order_is_decided_in_this_method": true, "net_moment_μB_per_formula_unit": 7.0, "magnetisation_T": 1.16, "site_moments_μB": {"Eu": 6.67, "As": -0.03}, "list_of_orders": [{"order": "parallel spins", "energy_meV_per_magnetic_atom": 0}, {"order": "spins opposed in none of the Eu–Eu pairs at 4.18 Å, half at 4.65 Å and none at 7.23 Å", "energy_meV_per_magnetic_atom": 4.3}, {"order": "spins opposed in none of the Eu–Eu pairs at 4.18 Å, all at 4.65 Å and none at 7.23 Å", "energy_meV_per_magnetic_atom": 7.6}, {"order": "spins opposed in 2/3 of the Eu–Eu pairs at 4.18 Å, all at 4.65 Å and 2/3 at 7.23 Å", "energy_meV_per_magnetic_atom": 8.3}]}, "ground_state": {"method": "r²SCAN", "program": "dft", "energy_above_hull_meV_per_atom": 0}, "notes_on_the_results": {"notes": ["By their coarse meshes of k-points, the list's energies can be several meV off.", "This is the lowest state found from seven collinear starts. The list's distances and energies, per Eu, are from rougher runs with fewer k-points, on the structure relaxed from parallel spins. With the full k-points, and relaxed only where that promised a gain, the best other state of short period (spins opposed in none of the pairs at 4.18 Å, all at 4.65 Å and none at 7.23 Å) lies 7.4 meV per Eu higher. An order that turns over less often, as with two layers up and two down, or unevenly, as with one spin in four, lies closer to parallel spins, at +4.2 meV per Eu with the full k-points, but isn't counted as the best other state. The gap depends on the magnetic order: on the k-points of the final runs in r²SCAN, an order with opposed spins at +7.4 meV per Eu has a gap about 0.3 eV wider than the given order's. The list leaves out further states, from +8.5 up."]}}